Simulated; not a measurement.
{"formula": "FrZnH3", "space_group": "P2_1/c", "property": "Bader charges", "method": {"name": "r²SCAN, with Bader's analysis of the density", "program": "our DFT code", "known_error": "In our tests on over 100 crystals, our DFT code's and VASP's mean charges of an element differed by 0.01 e in the median, and by about 0.3 e at most, in perchlorates, where our DFT code's match a calculation with all the electrons."}, "notes": ["A Bader charge is not an oxidation state: in a salt it's usually smaller, and in an alloy it also counts how the atoms share the space.", "Our own script averages the atoms' charges, and gives any maximum of the density on a bond between two like atoms of a non-metal or metalloid to those atoms.", "The values leave out spin–orbit coupling.", "The remaining notes are on the crystal's structure and ground state.", "Nearly all the compounds of Fr from which the hull is built are copies of like elements' compounds, so a missing competing phase is likelier than usual.", "The gap in r²SCAN is typically 20 to 30% too narrow, by our tests."], "values": {"mean_charges_e": {"Fr": 0.83, "Zn": 0.66, "H": -0.5}, "mean_basin_volumes_Å3": {"Fr": 45.4, "Zn": 17.3, "H": 13.4}}, "structure": {"cell": {"a": 6.864, "b": 5.613, "c": 12.222, "beta": 116.35}, "sites": [["Fr", "4e", 0.2223, 0.2463, 0.1803], ["Zn", "4e", 0.3741, 0.6761, 0.969], ["H", "4e", 0.2819, 0.7349, 0.5612], ["H", "4e", 0.2828, 0.7309, 0.3314], ["H", "4e", 0.3473, 0.1409, 0.4614]], "relaxed_in": "r²SCAN", "starting_structure": "a guess, made by putting other elements into another crystal's structure, with its cell estimated from like compounds, by learned potentials and a fit to DFT's volumes"}, "ground_state": {"method": "r²SCAN", "program": "our DFT code", "energy_above_hull_meV_per_atom": 0, "magnetic_order": "none"}, "notes_on_the_results": {"notes": ["The basins leave out 3% of the cell, where the density is under 0.001 electrons per bohr³."]}, "run_times": {"this_property": ["Our DFT code, r²SCAN single point with Bader charges (20 atoms, 96 k-points): 18 s on 16 vCPUs (Intel Xeon)."]}}